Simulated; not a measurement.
{"formula": "Hf5Ga3B", "space_group": "P6_3/mcm", "property": "orbital make-up of the electronic states", "method": {"name": "r²SCAN, with Löwdin's projections of the states", "program": "our DFT code", "known_error": "In our tests on 61 crystals, our DFT code and VASP agreed within 0.05 eV on a centre and 1 point on a share nine times in ten, but another choice of orbitals often changes a share by 10 to 60% of itself, and typically moves a centre by 0.1 eV, or by 0.3 for an early metal's d and 0.7 for a metal's p."}, "notes": ["Our DFT code projects the states on free atoms' orbitals, made orthogonal by Löwdin's method, and our own script averages over energy, so counts and shares are approximate.", "A shell's centre is the mean energy of the middle 80% of its filled states, over all its element's atoms, and its marks are the means around their 10% and 90% points. Its count includes its share of the bonds, so a formally empty shell has one too.", "Energies are from the Fermi level, and states are counted down to −17 eV. A shell may have gaps between its marks, so its centre is a mean and needn't be a level. Weight in a distant band can pull a mark far out, and the centre too.", "Densities of states are of both spins, and are converged to about 5%, except beside narrow peaks and in dips. Those at the Fermi level are averaged over about 0.1 eV, so beside a steep edge they take in its tail.", "The rest of the states lies in shells that aren't named, such as most elements' outer s, or in no orbital, as between the atoms. Most metals' empty p shells aren't projected on, so their neighbours' counts and shares take in part of that weight.", "These states are calculated without spin–orbit coupling, which would split Hf 5d."], "structure": {"cell": {"a": 8.098, "c": 5.61}, "sites": [["Hf", "4d", "1/3", "2/3", 0], ["Hf", "6g", 0.2372, 0, 0.25], ["Ga", "6g", 0.6052, 0, 0.25], ["B", "2b", 0, 0, 0]], "relaxed_in": "r²SCAN", "starting_structure": "a guess, made by putting other elements into another crystal's structure, and relaxing or resizing it with learned potentials"}, "values": {"filled_shells": {"Hf 5d": {"electrons_per_atom": 3.0, "centre_eV": -1.99, "lower_mark_eV": -5.9, "upper_mark_eV": -0.3}, "Ga 4s": {"electrons_per_atom": 1.1, "centre_eV": -6.49, "lower_mark_eV": -8.3, "upper_mark_eV": -3.1}, "Ga 4p": {"electrons_per_atom": 2.4, "centre_eV": -2.15, "lower_mark_eV": -5.6, "upper_mark_eV": -0.6}, "B 2p": {"electrons_per_atom": 2.4, "centre_eV": -2.39, "lower_mark_eV": -5.2, "upper_mark_eV": -1.0}}, "states_at_the_fermi_level_per_eV_per_atom": 0.53, "mean_states_per_eV_per_atom_in_ranges_from_the_fermi_level": {"−1.5 to 0 eV": 0.81, "−0.3 to 0 eV": 0.62, "0 to 0.3 eV": 0.57, "0 to 1.5 eV": 0.44}, "shares_at_the_fermi_level_percent": {"Hf 5d": 77, "Ga 4p": 14, "B 2p": 4, "Ga 4s": 1, "the rest": 4}, "states_at_the_fermi_level_per_eV_per_atom_of_its_element": {"Hf 5d": 0.73, "Ga 4s": 0.016, "Ga 4p": 0.22, "B 2p": 0.17}}, "ground_state": {"method": "r²SCAN", "program": "our DFT code", "energy_above_hull_meV_per_atom": 9, "magnetic_order": "none"}, "notes_on_the_results": {"notes": ["Within 1.5 eV of the Fermi level the density of states, per eV and atom and averaged over about 0.1 eV, is highest (1.09) at −0.55 eV. It stays above half of that from −0.78 to −0.08 eV. Within 1.5 eV of the Fermi level it is lowest (0.19) at the upper end of that range."]}, "run_times": {"this_property": ["Our DFT code, r²SCAN single point with density of states (18 atoms, 175 k-points, 1,200-point k-mesh for the density of states): 69 s on 16 vCPUs (Intel Xeon)."]}}